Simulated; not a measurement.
{"capacitor": "A film of polar (Pca2₁) ZrO₂ (001), 8 cation planes thick, at the polar bulk's lattice, between N-ended WN(0001) electrodes", "model": "It's a periodic stack at 0 K, which starts as one domain with abrupt, coherent interfaces, though the search may move their outermost anions. One slab of the electrode joins the film's top to the next image's bottom, which shorts the capacitor. The cell's area is 26.7 Å², each plane has 2 of the film's cations, and the electrodes are strained onto it. Unless a change is named, the film starts stoichiometric, with each face ending in half of a plane of O, one for each outermost cation. Polarisation is counted from the cubic fluorite's, with every O kept between its two planes of cations.", "method": "Plane-wave PAW DFT in VASP 6.6.1 at 520 eV, with 6 irreducible k-points, Gaussian smearing of 0.15 eV and no spin. For each face the learned potential PET-MAD proposed structures, from a basin-hopping search of the registry and the outermost atoms' places, at one orientation of the electrode. Where it found several low ones, they were ranked by three DFT steps each, in a film of 6 cation planes whose middle was held as in the bulk. The whole stack's atoms and its third cell vector were then relaxed in r²SCAN+rVV10, with PET-MAD proposing the steps. Every other method is a single point on that structure. A barrier is the distance from the Fermi level to the film's band edge, extrapolated to its outermost cations along the straight line of the electrostatic potential at its middle's atoms, whose slope is the field. In a polar (001) fluorite that line is fitted with a tail from each face, which falls to 31% a plane, so its field is the one that the middle would have without the faces' distortions. r²SCAN+rVV10's edges are those of a crystal that repeats the film's middle, on a Γ-centred mesh and without spin–orbit coupling. Each other method's edges are those, moved by its difference from r²SCAN+rVV10 in the bulk. r²SCAN+rVV10, PBEsol, LDA and RPBE, whose gaps are too small, are each self-consistent in the whole stack, as is TASK, whose gap is wider. The values with HSE06's edges keep r²SCAN+rVV10's potential and Fermi level in the stack. Here HSE06 is also self-consistent in the whole stack, electrode included, on a coarser mesh of 2 irreducible k-points. Its difference from r²SCAN+rVV10 on that mesh is added to r²SCAN+rVV10's values on the usual one. A hybrid isn't reliable in metals, so neither HSE06 value is a reference for the other. As a second code, Quantum ESPRESSO 7.5 repeats PBEsol on the same structure and k-points, with PseudoDojo's norm-conserving pseudopotentials at 84 Ry.", "known_errors": "These ideal interfaces miss our marks against measured ones, which are rough, oxidised and full of defects. Our 52 barriers with HSE06's edges are a mean of 0.6 eV (28%) off, counting three that we couldn't calculate as wholly wrong, and their changes between electrodes 0.47 eV (94%), with 71% of signs right. In GaN the Fermi level always came out too near the valence band, by up to 1.2 eV. In our own tests, HSE06 in the whole stack differed from its edges alone by a mean of 0.15 eV, and by up to 0.7 (25%). An electrode twice as thick moved two stacks' barriers by up to 0.07 eV (3%), and Quantum ESPRESSO matched VASP's PBEsol barriers to a mean of 0.01 eV (under 1%). Faces of nearly the same energy can have very different barriers, and the search can miss a lower one. Between HfO₂, Hf₀.₅Zr₀.₅O₂ and ZrO₂ on one electrode, beyond the usual shift between those films, 30% of the barriers differed by over 0.25 eV (14% of their mean), and the worst by 2.5 eV, which can reverse the change on switching. So such a difference may come from the face that was found, and not from the film or electrode.", "numerical_checks": "The relaxation took 7 DFT points, and left a largest force of 0.048 eV/Å. With the faces' tails fitted, r²SCAN+rVV10's voltage across the film, as the top's barrier less the bottom's, is 2.09 V, where a plain line gives 1.64. A single point with spin ended with no moment over 0.05 µB. A finer k-mesh moves PBEsol's barriers by up to 0.022 eV (0.6% of its gap), and the voltage across the film from 1.972 to 1.963 V (by 0%).", "doubts": ["The electrode is strained by up to 6.8%."], "the_film's_bulk": {"lattice": "stress-free", "atoms_in_its_cell": 12, "that_cell's_r²SCAN+rVV10_edges_A": [5.269, 5.059, 5.081], "angles_deg": [90.0, 90.0, 90.0], "gaps_eV": {"r²SCAN+rVV10": 4.39, "PBEsol": 3.83, "LDA": 3.79, "RPBE": 3.93, "TASK": 5.1, "HSE06": 5.53}, "the_polar_phase's_r²SCAN+rVV10_polarisation_across_the_film_uC_per_cm2": 54.3, "its_PBEsol_optical_permittivity": 5.43}, "the_electrodes": {"crystal": "NiAs-type WN", "face": "N-ended WN(0001)", "r²SCAN+rVV10_bulk_a_b_c_A": [2.826, 2.826, 5.783], "principal_strains_to_fit_the_film_percent": [3.3, -6.8], "atomic_planes": 7, "atoms_in_its_first_plane": {"N": 4}}, "outcome_polarised_upwards": "It stays polar, with 141% of the bulk's polarisation across its middle.", "barriers_at_the_bottom_and_top_eV": {"HSE06's edges on r²SCAN+rVV10's line-up": {"for_electrons": [1.58, 3.67], "for_holes": [4.0, 1.91]}, "r²SCAN+rVV10": {"for_electrons": [1.17, 3.26], "for_holes": [3.27, 1.18]}, "PBEsol": {"for_electrons": [0.91, 2.89], "for_holes": [2.96, 0.99]}, "LDA": {"for_electrons": [0.9, 2.86], "for_holes": [2.94, 0.98]}, "RPBE": {"for_electrons": [0.94, 2.95], "for_holes": [3.04, 1.03]}, "TASK": {"for_electrons": [1.5, 3.76], "for_holes": [3.65, 1.39]}, "HSE06 in the whole stack": {"for_electrons": [1.61, 3.81], "for_holes": [3.97, 1.77]}, "PBEsol in Quantum ESPRESSO": {"for_electrons": [0.87, 2.88], "for_holes": [3.01, 1.0]}}, "upward_field_in_the_film_MV_per_cm": {"r²SCAN+rVV10": 11.9, "PBEsol": 11.3, "LDA": 11.2, "RPBE": 11.5, "TASK": 12.9, "HSE06 in the whole stack": 12.6, "PBEsol in Quantum ESPRESSO": 11.5}, "barriers_on_the_coarser_mesh_eV": {"r²SCAN+rVV10": {"for_electrons": [1.26, 3.29], "for_holes": [3.19, 1.16]}, "HSE06": {"for_electrons": [1.7, 3.84], "for_holes": [3.88, 1.74]}}, "notes_on_the_results": {"doubts": ["In this stack, the bottom electrode's plane 2, counted from the film, rearranged, with atoms 0.9 Å (rms) from its crystal's sites.", "In this stack, the top electrode's planes 1 and 2, counted from the film, rearranged, with atoms up to 0.7 Å (rms) from its crystal's sites."]}, "run_times": ["search for an interface's structure with the learned potential PET-MAD, 2 runs (52 atoms): 454 to 583 s each on 32 vCPUs (AMD EPYC).", "first relaxation of a capacitor with the learned potential PET-MAD, 3 runs (64 to 76 atoms): 19 to 22 s each on 8 vCPUs (AMD EPYC).", "PBEsol single points of a capacitor, and of a crystal that repeats its film's middle, in Quantum ESPRESSO (76 atoms): 1,278 s on 32 vCPUs (Intel Xeon)."]}